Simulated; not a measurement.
{"series": "Adsorption of compounds of W on hydroxylated hexagonal La₂O₃(0001), with 10.0 OH per nm²", "what_changes": "the ligands", "about": "These values are gathered from the members' own records, and the series may have further members that aren't given here. A pair of members is compared in the methods that have both. The methods disagree on it if two put it in opposite orders, each by more than any stated margin, and it's otherwise too close to tell if one is within that margin. Signs are counted likewise. A percentage is null where the mean size is within the margin. Agreement between methods doesn't show that they're right.", "quantities": [{"quantity": "adsorption energy, in eV", "methods_and_checks": ["Plane-wave PAW DFT, with one adsorbate in a periodic slab's cell. A learned potential proposed the poses, r²SCAN+rVV10 relaxed the best, and the other functionals took its lowest structure, which they relaxed again on metals and left as it was elsewhere, so another form may be lower in them. Each value is for the lowest structure found in which the adsorbate stays whole, counted from the clean slab and the free adsorbate, and is negative for binding. A member that reacted in every start, or in effect in its lowest structure, is missing. Reactions weren't searched for and no barrier was calculated, so a member with no remark on a lower product may be only metastable too. Members can also differ in their cell, as each one's coverage shows, and unlike surfaces in their slab's thickness and in how fully they're ended."], "members": [{"member": "WCl5", "note": "0.8 per nm²; W bonded to the surface's O at 1.77 Å, hydrogen-bonded, with 1 La–O and 1 O–H bonds of the slab opened; counted from a metastable form of the clean slab; its class is unchecked against measurements", "r²SCAN+rVV10": -4.64, "rev-vdW-DF2": -4.11, "RPBE-D3": -4.0, "HSE06-D3": -5.0, "ωB97M-V": -4.88}, {"member": "WF6", "note": "0.8 per nm²; W bonded to the surface's O at 1.73 Å, hydrogen-bonded, with 1 W–F bond much stretched, with 2 La–O and 1 O–H bonds of the slab opened; counted from a metastable form of the clean slab; its class is unchecked against measurements; its own record has a doubt", "r²SCAN+rVV10": -3.71, "rev-vdW-DF2": -3.17, "RPBE-D3": -2.76, "HSE06-D3": -3.71, "ωB97M-V": -3.73}, {"member": "W(CO)6", "note": "0.8 per nm²; O bonded to the surface's La at 2.53 Å, hydrogen-bonded, with 2 La–O and 1 O–H bonds of the slab opened; counted from a metastable form of the clean slab; its class is unchecked against measurements", "r²SCAN+rVV10": -1.5, "rev-vdW-DF2": -1.24, "RPBE-D3": -1.13, "HSE06-D3": -1.79, "ωB97M-V": -1.21}, {"member": "W(NtBu)2(NMe2)2", "note": "0.8 per nm²; W bonded to the surface's O at 2.13 Å, hydrogen-bonded, with 1 La–O bond of the slab opened; counted from a metastable form of the clean slab; its class is unchecked against measurements", "r²SCAN+rVV10": -1.42, "rev-vdW-DF2": -1.07, "RPBE-D3": -1.42, "HSE06-D3": -1.75, "ωB97M-V": -1.44}], "agreement": {"margin": 0.05, "all methods": {"on_each_member's_sign": {"agree": 4, "disagree": 0}, "on_each_pair's_order": {"agree": 5, "disagree": 1}}, "rev-vdW-DF2 against r²SCAN+rVV10": {"on_each_member's_sign": {"agree": 4, "disagree": 0}, "on_each_pair's_order": {"agree": 6, "disagree": 0}, "mean_difference": 0.42, "mean_absolute_difference_as_percent_of_the_mean_size": 14.9, "mean_absolute_difference_in_changes_between_members_as_percent_of_their_mean_size": 8.6}, "RPBE-D3 against r²SCAN+rVV10": {"on_each_member's_sign": {"agree": 4, "disagree": 0}, "on_each_pair's_order": {"agree": 5, "disagree": 1}, "mean_difference": 0.49, "mean_absolute_difference_as_percent_of_the_mean_size": 17.4, "mean_absolute_difference_in_changes_between_members_as_percent_of_their_mean_size": 26.3}, "HSE06-D3 against r²SCAN+rVV10": {"on_each_member's_sign": {"agree": 4, "disagree": 0}, "on_each_pair's_order": {"agree": 5, "disagree": 0, "too_close_to_tell": 1}, "mean_difference": -0.245, "mean_absolute_difference_as_percent_of_the_mean_size": 8.7, "mean_absolute_difference_in_changes_between_members_as_percent_of_their_mean_size": 9.4}, "ωB97M-V against r²SCAN+rVV10": {"on_each_member's_sign": {"agree": 4, "disagree": 0}, "on_each_pair's_order": {"agree": 5, "disagree": 1}, "mean_difference": 0.0025, "mean_absolute_difference_as_percent_of_the_mean_size": 5.1, "mean_absolute_difference_in_changes_between_members_as_percent_of_their_mean_size": 13.4}}}]}